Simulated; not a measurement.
{"series": "Wet etching by HO₂⁻, as an oxidant, with 3 further water molecules: M(OH)₂ with two M′H₃ groups, one of which leaves", "what_changes": "the elements M and M′", "about": "These values are gathered from the members' own records, and the series may have further members that aren't given here. A pair of members is compared in the methods that have both. The methods disagree on it if two put it in opposite orders, each by more than any stated margin, and it's otherwise too close to tell if one is within that margin. Signs are counted likewise. A percentage is null where the mean size is within the margin. Agreement between methods doesn't show that they're right.", "quantities": [{"quantity": "the free-energy barrier at 25 °C, in kJ/mol, as the largest rise from the separate reactants, their complex or an intermediate", "methods_and_checks": ["Each cluster is a free molecule, whose name gives the bond that breaks after a dash, or as atoms 1 and 2 of its SMILES, and one step's rate isn't a film's etch rate. The functionals' values are def2-TZVPD single points by PySCF 2.15.1, in SMD water unless another continuum is named, on B3LYP-D4's structures, which a learned potential proposed, and with B3LYP-D4's vibrations. Any CCSD(T) is Psi4 1.11's DLPNO, with MP2's correction to the basis limit and ωB97M-V's solvation. The separate reactants are the cluster alone, and the etchant with its waters, each at 1 mol/L but for water, which is pure. Every method's barrier is along the path whose top is the lowest found by ωB97M-V, though it may start from a minimum beside that path, and every method's highest free energy is on that same path, which needn't be the lowest by the other methods. These calculations missed their check against measurements. ωB97M-V's barriers are 13 kJ/mol (17%) off on average for molecules in water, and order 49 of 53 clearly different pairs rightly, but its differences are about as far off as the measured ones are large. Against films' etch rates it's 27 kJ/mol (30%) off for Si, Ge and their compounds, and 44 (54%) too low for metals' oxides. It orders only 24 of 35 clear pairs of films rightly, and wrongly makes nitride faster than silica in dilute HF, and Ge slower than Si in H₂O₂.", "In our oxidations by peroxides, ωB97M-V is on average 14 kJ/mol (about 12% of the barrier) above CCSD(T) at 100 highest saddles whose O–O is over 1.7 Å, by up to 49, but on average level with it at 292 shorter ones. So a barrier with a long O–O is probably too high, and its choice between two mechanisms with unlike O–O lengths is unreliable.", "The products' complex is the lowest oxidised form that was found, which may lie further steps beyond the last saddle."], "members": [{"member": "Si(SiH₃)(OH)₂–SiH₃", "note": "Oxidation in several steps.", "ωB97M-V": 27.2, "PBE0-D3(BJ)": 39.5, "r²SCAN-D4": 34.3, "LC-ωPBE-D3(BJ)": 47.4, "CCSD(T)": 32.6, "ωB97M-V in C-PCM": 30.4}, {"member": "Si(GeH₃)(OH)₂–GeH₃", "note": "Oxidation in several steps.", "ωB97M-V": 34.1, "PBE0-D3(BJ)": 44.4, "r²SCAN-D4": 40.2, "LC-ωPBE-D3(BJ)": 53.9, "CCSD(T)": 40.8, "ωB97M-V in C-PCM": 37.6}, {"member": "Ge(SiH₃)(OH)₂–SiH₃", "note": "Oxidation in several steps.", "ωB97M-V": 40.0, "r²SCAN-D4": 32.7, "LC-ωPBE-D3(BJ)": 78.6, "CCSD(T)": 40.9, "ωB97M-V in C-PCM": 40.7}]}, {"quantity": "the path's highest free energy above the separate reactants at 25 °C, in kJ/mol", "methods_and_checks": ["Each cluster is a free molecule, whose name gives the bond that breaks after a dash, or as atoms 1 and 2 of its SMILES, and one step's rate isn't a film's etch rate. The functionals' values are def2-TZVPD single points by PySCF 2.15.1, in SMD water unless another continuum is named, on B3LYP-D4's structures, which a learned potential proposed, and with B3LYP-D4's vibrations. Any CCSD(T) is Psi4 1.11's DLPNO, with MP2's correction to the basis limit and ωB97M-V's solvation. The separate reactants are the cluster alone, and the etchant with its waters, each at 1 mol/L but for water, which is pure. Every method's barrier is along the path whose top is the lowest found by ωB97M-V, though it may start from a minimum beside that path, and every method's highest free energy is on that same path, which needn't be the lowest by the other methods. These calculations missed their check against measurements. ωB97M-V's barriers are 13 kJ/mol (17%) off on average for molecules in water, and order 49 of 53 clearly different pairs rightly, but its differences are about as far off as the measured ones are large. Against films' etch rates it's 27 kJ/mol (30%) off for Si, Ge and their compounds, and 44 (54%) too low for metals' oxides. It orders only 24 of 35 clear pairs of films rightly, and wrongly makes nitride faster than silica in dilute HF, and Ge slower than Si in H₂O₂.", "In our oxidations by peroxides, ωB97M-V is on average 14 kJ/mol (about 12% of the barrier) above CCSD(T) at 100 highest saddles whose O–O is over 1.7 Å, by up to 49, but on average level with it at 292 shorter ones. So a barrier with a long O–O is probably too high, and its choice between two mechanisms with unlike O–O lengths is unreliable.", "The products' complex is the lowest oxidised form that was found, which may lie further steps beyond the last saddle."], "members": [{"member": "Si(SiH₃)(OH)₂–SiH₃", "ωB97M-V": 25.7, "PBE0-D3(BJ)": 32.4, "r²SCAN-D4": 23.3, "LC-ωPBE-D3(BJ)": 47.4, "CCSD(T)": 31.7, "ωB97M-V in C-PCM": 22.1}, {"member": "Si(GeH₃)(OH)₂–GeH₃", "ωB97M-V": 30.0, "PBE0-D3(BJ)": 34.7, "r²SCAN-D4": 26.5, "LC-ωPBE-D3(BJ)": 53.3, "CCSD(T)": 35.6, "ωB97M-V in C-PCM": 24.7}, {"member": "Ge(SiH₃)(OH)₂–SiH₃", "ωB97M-V": 37.1, "r²SCAN-D4": 32.7, "LC-ωPBE-D3(BJ)": 78.6, "CCSD(T)": 40.9}]}]}